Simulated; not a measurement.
{"formula": "RaScF5", "space_group": "Cmcm", "property": "effective masses", "method": {"name": "r²SCAN without spin–orbit coupling or phonons, as the bare bands' conductivity masses, averaged over each edge's carriers at 300 K", "program": "The DFT code and BoltzTraP2 26.3.1", "known_error": "We have no test on bands as narrow as its electrons', whose masses depend strongly on the functional, and whose real carriers often hop as small polarons, while in our tests the holes' masses of nine semiconductors were 13% off HSE06's."}, "notes": ["A carrier's mass is the harmonic mean over directions.", "The distance to the next band is the least at one k-point, among the states within 0.1 eV of the edge.", "Spin–orbit coupling on its heavy atoms can change the masses markedly.", "Values are capped at 50 mₑ. A heavier mass is only rough, and the interpolation's noise can make it far too light.", "Coordinates of k are in the reciprocal axes of the conventional cell.", "The remaining notes are on the crystal's structure and ground state.", "Nearly all the compounds of Ra from which the hull is built are copies of like elements' compounds, so a missing competing phase is likelier than usual.", "The gap of a halide in r²SCAN is typically 25 to 35% too narrow, by our tests."], "values": {"electron_mass_mₑ": 7.2, "electron_masses_by_direction_mₑ": {"along c": 2.6, "along a": 26, "along b": "over 50"}, "electron_density_of_states_mass_mₑ": 10, "effective_density_of_conduction_states_at_300_K_per_cm3": 8.2e+20, "conduction_bottom_at": "zone-boundary point k = (0, 1, 0)", "distance_to_the_next_conduction_band_eV": 0.16, "hole_mass_mₑ": 2.2, "hole_masses_by_direction_mₑ": {"along c": 0.79, "along a": 23, "along b": 26}, "hole_density_of_states_mass_mₑ": 5.1, "effective_density_of_valence_states_at_300_K_per_cm3": 2.9e+20, "valence_top_at": "Γ", "distance_to_the_next_valence_band_eV": 0.01}, "structure": {"cell": {"a": 4.907, "b": 14.764, "c": 5.527}, "sites": [["Ra", "4c", 0, 0.1557, 0.25], ["Sc", "4c", 0, 0.4272, 0.25], ["F", "4c", 0, 0.8669, 0.25], ["F", "8e", 0.2621, 0, 0], ["F", "8f", 0, 0.328, 0.0055]], "relaxed_in": "r²SCAN", "starting_structure": "a guess, made by putting other elements into another crystal's structure, with its cell estimated from like compounds, by learned potentials and a fit to DFT's volumes"}, "ground_state": {"method": "r²SCAN", "program": "dft", "energy_above_hull_meV_per_atom": 7, "magnetic_order": "none"}, "notes_on_the_results": {"notes": ["The conduction band comes within 0.02 eV of its bottom at Γ too.", "Electrons, whose edge lies at the zone-boundary point k = (0, 1, 0): 2.65 mₑ along c, 25.6 along a and 520 along b, with a harmonic mean of 7.18. Their band comes within 0.02 eV of that edge at Γ, where the gap counts as direct. Their density-of-states mass, with all bands and valleys, is 10.2 mₑ. At the edge's own wavevector, the next band lies 0.23 eV higher. Among the states within 0.1 eV of the edge, that vertical distance falls to about 0.16 eV.", "The remaining notes are on the crystal's structure and ground state.", "The crystal's relaxation began in space group C2/c with 14 atoms in the primitive cell, and ended within 0.03 Å of the higher symmetry of space group Cmcm."]}, "run_times": {"this_property": ["r²SCAN single point with band energies, 5 runs (14 atoms, 48 k-points): from 13 s (bands at 77 k-points) to 27 s (bands at 260 k-points) on 16 vCPUs, summing to 1.7 min.", "BoltzTraP2, band interpolation and Boltzmann transport (14 atoms, 10 bands, 597 irreducible k-points): 8 s on 4 vCPUs (Intel Xeon).", "Together these used 27 vCPU-minutes."]}}